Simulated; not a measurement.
{"subject": "Diffusion of P along the Σ9 (114)[1-10] symmetric tilt boundary of Mo (bcc)", "series": ["Solutes and the host's own atoms diffusing along the Σ9 (114)[1-10] symmetric tilt boundary of Mo (bcc), in which the moving element changes", "Diffusion of P along grain boundaries of Mo (bcc), in which the boundary changes", "Diffusion of P along the Σ9 (114)[1-10] symmetric tilt boundary of metals, in which the host changes"], "method": "Plane-wave PAW r²SCAN, at a cutoff of 450 eV, with no spin–orbit coupling, zero-point energy, tunnelling or entropy. The periodic cell has 144 sites and one defect, 8.9 Å from its images. Its size is fixed, as are the atoms at its second boundary, 13.6 Å away. The perfect crystal's cell has 128 sites, and meshes that are about as dense. A learned potential proposed the defect's forms and the hops between them, some of several atoms at once, within about 4.5 Å of the boundary. An optimiser of ours then relaxed on r²SCAN's forces the forms that might be lowest, and the forms and saddles of the lowest routes, aiming at 0.03 eV/Å, on 5 k-points and with a Gaussian smearing of 0.25 eV. Those runs had no spin. It passed by those of the host's hops that the potential, corrected by the case's DFT results, put about 0.3 eV or more under their route's top. Hops in which atoms pass from site to site in a ring round the cell were left out. Each relaxed hop was traced from end to end, in steps that move no atom by more than about 1 Å, so a short one may have no points but its ends and its top. No frequencies were calculated. Each energy is a single point on 24 k-points, with a search for lower electronic states, extrapolated from a smearing of 0.15 eV. There the program solves a few k-points and interpolates to the rest, and the search's trials take a coarser mesh. The other methods are such single points on r²SCAN's deciding structures, on 24 k-points, scaled to their own volume of Mo: PBEsol (300 eV, lengths × 0.9932) and RPBE (300 eV, lengths × 1.008). Lengths, charges and moments are r²SCAN's. A route is a chain of hops that carries P on without end, at least partly along the named direction, and its migration barrier is its highest point over that defect's lowest form. A guest and its vacancy or extra atom travel together, within about half the cell's width, so routes on which they part are left out. Each activation energy counts from the lowest state in its own cell, so where the boundary binds the mover it can have a higher one than the crystal and still carry more. An activation energy adds the cost of forming that defect from the lowest state of P in the same cell, with the host's atoms taken from or given to the perfect crystal.", "known_errors": "In random cases without a gap, a second search, twice as hard and on another potential, changed the easiest direction's value by 0.03 eV on average (2% of the mean value), and by over 0.1 eV in 4 of 32, and the other direction's by 0.02 eV on average (1% of the mean value), and by over 0.1 eV in 3 of 32. In tests, mostly of metals' grain boundaries, a new search in a cell of about twice the area changed the easiest direction's value by 0.15 eV on average (8% of the mean value), and by over 0.1 eV in 7 of 12, and the other direction's by 0.13 eV on average (6% of the mean value), and by over 0.1 eV in 3 of 11. One ordered boundary or interface at 0 K isn't a real one, which is more disordered and has many routes.", "lab_check": "This sort missed its lab check, of activation energies in metals. Differences between guests in one metal were off by 0.41 eV, or 148% of their measured size. Differences between metals' self-diffusion were off by 0.50 eV, or 54% of their measured size. Most guests' measurements are of the triple product, which includes segregation, and were compared with the route's top over the guest in the perfect crystal. The median of three of our higher-energy boundaries stood for a polycrystal. Each was taken in its easiest direction, though a real polycrystal needs the harder ones too.", "clean_boundary": {"method": "r²SCAN", "crystal": "bcc", "sigma": 9, "disorientation_deg": 38.94, "energy_J_m2": 2.092, "excess_volume_A": 0.28, "work_of_separation_J_m2": 4.62, "roomiest_hole_radius_A": 2.16, "roomiest_hole_radius_in_the_bulk_A": 1.76, "repeat_in_coincidence_cells": 1, "found_by": "A search of 4,079 trials on interatomic potentials, ranked by the learned PET-MAD, varied the grains' slide, the boundary's number of atoms and its repeat, at the crystal's composition. r²SCAN relaxed the lowest candidates, and this is the lowest of those that ended soundly, or the simplest that ties with it."}, "in_the_perfect_crystal": [{"defect": "P on a site", "searched": {"PET-MAD": {"starts": 5, "forms": 1}, "r²SCAN": {"forms": 1}}, "forms": [{"form": "A", "P": {"neighbours_A": {"Mo": [2.72, 2.72, 2.72, 2.72, 2.72, 2.72, 2.72, 2.72, 3.14, 3.14, 3.14, 3.14, 3.14, 3.14]}, "next_atom_beyond_those_A": 4.45, "Voronoi_volume_A3": 15.5, "from_the_nearest_Mo_site_A": 0.0, "Bader_charge_e": -1.04}, "over_the_lowest_form_eV": {"r²SCAN": 0.0}}], "lowest_form_over_the_lowest_state_of_P_here_eV": {"r²SCAN": 0.0, "PBEsol": 0.0, "RPBE": 0.0}}, {"defect": "P in place of Mo, with one Mo vacancy", "searched": {"PET-MAD": {"starts": 25, "forms": 6, "paths": 16}, "r²SCAN": {"forms": 2, "paths": 2}}, "forms": [{"form": "A", "P": {"neighbours_A": {"Mo": [2.65, 2.65, 2.66, 2.78, 2.78, 2.79, 2.88, 2.99, 2.99, 3.0, 3.25, 3.25, 3.25]}, "next_atom_beyond_those_A": 4.29, "Voronoi_volume_A3": 17.2, "from_the_nearest_Mo_site_A": 0.19, "Bader_charge_e": -0.99}, "emptiest_Mo_site_before_it_was_emptied": {"neighbours_A": {"Mo": [2.73, 2.73, 2.73, 2.73, 2.73, 2.73, 2.73, 2.73, 3.15, 3.15, 3.15, 3.15, 3.15, 3.15]}, "next_atom_beyond_those_A": 4.46, "Voronoi_volume_A3": 15.6}, "nearest_atom_to_that_site_now_A": 2.54, "P_to_that_A": 2.54, "over_the_lowest_form_eV": {"r²SCAN": 0.0}}, {"form": "B", "P": {"neighbours_A": {"Mo": [2.66, 2.66, 2.66, 2.66, 2.76, 2.76, 2.77, 2.77, 3.12, 3.13, 3.13, 3.13, 3.23]}, "next_atom_beyond_those_A": 4.37, "Voronoi_volume_A3": 15.7, "from_the_nearest_Mo_site_A": 0.08, "Bader_charge_e": -1.08}, "emptiest_Mo_site_before_it_was_emptied": {"neighbours_A": {"Mo": [2.73, 2.73, 2.73, 2.73, 2.73, 2.73, 2.73, 2.73, 3.15, 3.15, 3.15, 3.15, 3.15, 3.15]}, "next_atom_beyond_those_A": 4.46, "Voronoi_volume_A3": 15.6}, "nearest_atom_to_that_site_now_A": 2.7, "P_to_that_A": 3.07, "over_the_lowest_form_eV": {"r²SCAN": 0.15}}], "lowest_form_over_the_lowest_state_of_P_here_eV": {"r²SCAN": 2.67, "PBEsol": 2.69, "RPBE": 2.44}, "main_hops": [{"hop": 1, "between_forms": ["A", "A"], "atoms_that_move_A": [["P", 2.36]], "P_at_the_top": {"neighbours_A": {"Mo": [2.58, 2.58, 2.58, 2.58, 2.58, 2.59]}, "next_atom_beyond_those_A": 3.43, "Voronoi_volume_A3": 18.7, "Bader_charge_e": -0.85}, "top_over_its_two_ends_eV": {"r²SCAN": [0.28, 0.28]}, "top_over_the_lowest_form_eV": {"r²SCAN": 0.28}}, {"hop": 2, "between_forms": ["A", "B"], "atoms_that_move_A": [["Mo", 2.67]], "Mo_at_the_top": {"neighbours_A": {"Mo": [2.62, 2.62, 2.72, 2.73, 2.74], "P": [2.62]}, "next_atom_beyond_those_A": 3.14, "Voronoi_volume_A3": 19.2, "Bader_charge_e": 0.23}, "top_over_its_two_ends_eV": {"r²SCAN": [1.37, 1.22]}, "top_over_the_lowest_form_eV": {"r²SCAN": 1.37}}], "lowest_route_in_any_direction": {"hops_in_a_repeat": 5, "repeat_A": 2.74, "highest_hop": 2, "migration_barrier_eV": {"r²SCAN": 1.37, "PBEsol": 1.21, "RPBE": 1.18}}}, {"defect": "P as an interstitial, or on a site beside an interstitial Mo atom", "searched": {"PET-MAD": {"starts": 39, "forms": 2, "paths": 25}, "r²SCAN": {"forms": 1, "paths": 1}}, "forms": [{"form": "A", "P": {"neighbours_A": {"Mo": [2.16, 2.16, 2.31, 2.31, 2.31, 2.31]}, "next_atom_beyond_those_A": 3.55, "Voronoi_volume_A3": 11.5, "from_the_nearest_Mo_site_A": 1.58, "Bader_charge_e": -1.06}, "over_the_lowest_form_eV": {"r²SCAN": 0.0}}], "lowest_form_over_the_lowest_state_of_P_here_eV": {"r²SCAN": 3.84, "PBEsol": 4.06, "RPBE": 3.55}, "main_hops": [{"hop": 1, "between_forms": ["A", "A"], "atoms_that_move_A": [["P", 1.57]], "P_at_the_top": {"neighbours_A": {"Mo": [2.19, 2.2, 2.2, 2.21, 2.74, 2.76, 2.78, 2.81]}, "next_atom_beyond_those_A": 3.65, "Voronoi_volume_A3": 12.1, "Bader_charge_e": -0.94}, "top_over_its_two_ends_eV": {"r²SCAN": [0.38, 0.38]}, "top_over_the_lowest_form_eV": {"r²SCAN": 0.38}}], "lowest_route_in_any_direction": {"hops_in_a_repeat": 2, "repeat_A": 3.15, "highest_hop": 1, "migration_barrier_eV": {"r²SCAN": 0.38, "PBEsol": 0.3, "RPBE": 0.31}}}], "at_the_boundary": [{"defect": "P on a site", "searched": {"PET-MAD": {"starts": 28, "forms": 14}, "r²SCAN": {"forms": 2}}, "forms": [{"form": "A", "P": {"height_A": 0.1, "neighbours_A": {"Mo": [2.48, 2.5, 2.51, 2.61, 2.61, 2.61, 2.61, 2.86, 2.89, 3.09, 3.09]}, "next_atom_beyond_those_A": 4.22, "Voronoi_volume_A3": 13.9, "from_the_nearest_Mo_site_A": 0.11, "Bader_charge_e": -1.21}, "over_the_lowest_form_eV": {"r²SCAN": 0.0}}], "lowest_form_over_the_lowest_state_of_P_here_eV": {"r²SCAN": 0.0, "PBEsol": 0.0, "RPBE": 0.0}}, {"defect": "P in place of Mo, with one Mo vacancy", "not_calculated": "The learned potential put this defect's forms, and any routes that it found, over 1 eV above another's."}, {"defect": "P as an interstitial, or on a site beside an interstitial Mo atom", "searched": {"PET-MAD": {"starts": 187, "forms": 68, "paths": 869}, "r²SCAN": {"forms": 10, "paths": 4, "further_tops_looked_at": 87}}, "forms": [{"form": "A", "P": {"height_A": 0.09, "neighbours_A": {"Mo": [2.39, 2.41, 2.41, 2.43, 2.44, 2.47, 2.65, 2.98]}, "next_atom_beyond_those_A": 3.43, "Voronoi_volume_A3": 13.6, "from_the_nearest_Mo_site_A": 1.7, "Bader_charge_e": -1.12}, "over_the_lowest_form_eV": {"r²SCAN": 0.0}}, {"form": "B", "P": {"height_A": 0.09, "neighbours_A": {"Mo": [2.39, 2.4, 2.41, 2.43, 2.44, 2.47, 2.66, 2.93]}, "next_atom_beyond_those_A": 3.43, "Voronoi_volume_A3": 13.5, "from_the_nearest_Mo_site_A": 1.72, "Bader_charge_e": -1.12}, "over_the_lowest_form_eV": {"r²SCAN": 0.01}}, {"form": "C", "P": {"height_A": 0.16, "neighbours_A": {"Mo": [2.34, 2.37, 2.37, 2.4, 2.41, 2.46, 2.46]}, "next_atom_beyond_those_A": 3.25, "Voronoi_volume_A3": 12.7, "from_the_nearest_Mo_site_A": 2.07, "Bader_charge_e": -1.18}, "over_the_lowest_form_eV": {"r²SCAN": 0.18}}, {"form": "D", "P": {"height_A": 1.44, "neighbours_A": {"Mo": [2.24, 2.3, 2.46, 2.47, 2.53, 2.66, 2.67]}, "next_atom_beyond_those_A": 2.99, "Voronoi_volume_A3": 13.5, "from_the_nearest_Mo_site_A": 1.15, "Bader_charge_e": -1.08}, "host_atoms_well_off_their_sites": 1, "over_the_lowest_form_eV": {"r²SCAN": 0.94}}, {"form": "E", "P": {"height_A": 0.09, "neighbours_A": {"Mo": [2.54, 2.54, 2.56, 2.58, 2.6, 2.66, 2.72, 2.85, 2.9, 2.91, 3.04]}, "next_atom_beyond_those_A": 3.4, "Voronoi_volume_A3": 14.4, "from_the_nearest_Mo_site_A": 0.11, "Bader_charge_e": -1.15}, "Mo_atom_farthest_off_a_site": {"height_A": 0.67, "neighbours_A": {"Mo": [2.38, 2.48, 2.5, 2.66, 2.73, 2.83, 2.96, 3.0, 3.02], "P": [2.85]}, "next_atom_beyond_those_A": 3.17, "Voronoi_volume_A3": 15.1, "from_the_nearest_Mo_site_A": 1.52}, "P_to_that_A": 2.85, "host_atoms_well_off_their_sites": 2, "over_the_lowest_form_eV": {"r²SCAN": 1.95}}], "lowest_form_over_the_lowest_state_of_P_here_eV": {"r²SCAN": 0.23, "PBEsol": 0.26, "RPBE": 0.12}, "main_hops": [{"hop": 1, "between_forms": ["B", "D"], "atoms_that_move_A": [["P", 3.1], ["Mo", 0.95]], "P_at_the_top": {"height_A": 0.96, "neighbours_A": {"Mo": [2.22, 2.26, 2.44, 2.5, 2.52, 2.74]}, "next_atom_beyond_those_A": 3.01, "Voronoi_volume_A3": 14.2, "Bader_charge_e": -0.97}, "top_over_its_two_ends_eV": {"r²SCAN": [1.32, 0.4]}, "top_over_the_lowest_form_eV": {"r²SCAN": 1.34}}, {"hop": 2, "between_forms": ["E", "C"], "atoms_that_move_A": [["Mo", 2.83], ["P", 2.47], ["Mo", 1.2]], "P_at_the_top": {"height_A": 0.1, "neighbours_A": {"Mo": [2.31, 2.33, 2.42, 2.42, 2.58, 2.66, 2.81]}, "next_atom_beyond_those_A": 3.38, "Voronoi_volume_A3": 14.1, "Bader_charge_e": -1.09}, "top_over_its_two_ends_eV": {"r²SCAN": [1.23, 3.0]}, "top_over_the_lowest_form_eV": {"r²SCAN": 3.19}}], "lowest_route_along_[1-10]": {"hops_in_a_repeat": 4, "repeat_A": {"[1-10]": 4.46, "[22-1]": 0.0}, "highest_hop": 1, "migration_barrier_eV": {"r²SCAN": 1.34, "PBEsol": 1.33, "RPBE": 1.28}}, "lowest_route_along_[22-1]": {"hops_in_a_repeat": 3, "repeat_A": {"[1-10]": 2.23, "[22-1]": 4.73}, "highest_hop": 2, "migration_barrier_eV": {"r²SCAN": 3.19, "PBEsol": 3.14, "RPBE": 3.0}}}], "result": {"in the perfect crystal": {"carried_in_r²SCAN_by": "P in place of Mo, with one Mo vacancy", "activation_energy_eV": {"r²SCAN": 4.04, "PBEsol": 3.9, "RPBE": 3.62}}, "along [1-10]": {"carried_in_r²SCAN_by": "P as an interstitial, or on a site beside an interstitial Mo atom", "activation_energy_eV": {"r²SCAN": 1.57, "PBEsol": 1.59, "RPBE": 1.4}}, "along [22-1]": {"carried_in_r²SCAN_by": "P as an interstitial, or on a site beside an interstitial Mo atom", "activation_energy_eV": {"r²SCAN": 3.42, "PBEsol": 3.4, "RPBE": 3.11}}, "segregation_energy_eV_negative_if_bound": {"r²SCAN": -2.12, "PBEsol": -1.97, "RPBE": -1.92}, "easiest_top_over_the_lowest_state_in_the_perfect_crystal_eV": {"r²SCAN": -0.55, "PBEsol": -0.38, "RPBE": -0.52}, "easiest_direction_less_the_perfect_crystal_eV": {"r²SCAN": -2.47, "PBEsol": -2.31, "RPBE": -2.22}, "agreement": "The methods agree on the sign. In r²SCAN, PBEsol and RPBE the activation energy is lower along the boundary. They span 0.25 eV, or 10% of the largest.", "with_the_segregation_energy_counted": {"about": "That difference plus the segregation energy is the change in the activation energy of the flux of P, while it's dilute and in equilibrium with the perfect crystal. A strongly bound one soon fills its sites, and then gains less.", "easiest_direction_less_the_perfect_crystal_eV": {"r²SCAN": -4.59, "PBEsol": -4.28, "RPBE": -4.14}, "agreement": "The methods agree on the sign. In r²SCAN, PBEsol and RPBE that flux has a lower activation energy along the boundary. They span 0.45 eV, or 10% of the largest."}, "log10_rates": {"about": "The common logarithm of (kT/h) exp(−E/kT), per second, with that activation energy as E. The prefactor is assumed, and entropies and correlation are left out, so it may be off by a few powers of ten.", "at_100_C": {"easiest direction": {"r²SCAN": -8.3, "PBEsol": -8.6, "RPBE": -6.0, "spread": 2.6}, "perfect crystal": {"r²SCAN": -41.7, "PBEsol": -39.8, "RPBE": -36.0, "spread": 5.7}}, "at_400_C": {"easiest direction": {"r²SCAN": 1.4, "PBEsol": 1.2, "RPBE": 2.7, "spread": 1.5}, "perfect crystal": {"r²SCAN": -17.1, "PBEsol": -16.1, "RPBE": -14.0, "spread": 3.1}}}}, "structures": {"of": "P as an interstitial, or on a site beside an interstitial Mo atom, at the boundary, relaxed in r²SCAN", "cell_A": [[8.9117, 0.0, 0.0], [0.0, 9.4523, 0.0], [0.0, 0.0, 27.2938]], "boundary_at_z_A": 13.65, "symbols": "Mo Mo Mo Mo Mo Mo Mo Mo Mo Mo Mo Mo Mo Mo Mo Mo Mo Mo Mo Mo Mo Mo Mo Mo Mo Mo Mo Mo Mo Mo Mo Mo Mo Mo Mo Mo Mo Mo Mo Mo Mo Mo Mo Mo Mo Mo Mo Mo Mo Mo Mo Mo Mo Mo Mo Mo Mo Mo Mo Mo Mo Mo Mo Mo Mo Mo Mo Mo Mo Mo Mo Mo Mo Mo Mo Mo Mo Mo Mo Mo Mo Mo Mo Mo Mo Mo Mo Mo Mo Mo Mo Mo Mo Mo Mo Mo Mo Mo Mo Mo Mo Mo Mo Mo Mo Mo Mo Mo Mo Mo Mo Mo Mo Mo Mo Mo Mo Mo Mo Mo Mo Mo Mo Mo Mo Mo Mo Mo Mo Mo Mo Mo Mo Mo Mo Mo Mo Mo Mo Mo Mo Mo Mo Mo P", "lowest_form_A": [[1.11, 3.7, 0.08], [1.11, 1.07, 0.3], [-1.11, 3.19, 1.47], [3.34, 0.53, 25.36], [-1.11, 3.08, 26.03], [5.57, 3.7, 0.08], [5.57, 1.07, 0.3], [3.34, 3.19, 1.47], [7.8, 0.53, 25.36], [3.34, 3.08, 26.03], [3.34, 8.43, 0.08], [3.34, 5.8, 0.3], [1.11, 7.92, 1.47], [5.57, 5.26, 25.36], [1.11, 7.8, 26.03], [7.8, 8.43, 0.08], [7.8, 5.8, 0.3], [5.57, 7.92, 1.47], [10.03, 5.26, 25.36], [5.57, 7.8, 26.03], [3.34, 0.62, 2.08], [1.12, 2.66, 2.85], [1.12, 0.05, 3.54], [3.34, 2.12, 4.33], [1.12, 4.24, 5.03], [1.12, 1.61, 5.79], [-1.11, 3.72, 6.5], [3.35, 1.07, 7.29], [1.12, 3.19, 7.99], [1.11, 0.55, 8.75], [-1.11, 2.67, 9.46], [3.34, -0.02, 10.21], [1.09, 2.12, 10.93], [-1.05, 4.21, 11.64], [3.25, 1.48, 12.29], [1.05, 0.98, 13.73], [0.97, 3.62, 13.86], [3.24, 1.47, 15.19], [-1.06, 4.16, 15.83], [1.08, 2.07, 16.55], [1.11, 4.69, 17.26], [-1.12, 2.6, 18.03], [1.1, 0.48, 18.73], [1.11, 3.1, 19.5], [3.34, 0.99, 20.2], [-1.12, 3.64, 21.0], [1.11, 1.52, 21.7], [1.11, 4.15, 22.45], [3.34, 2.02, 23.16], [-1.11, 4.68, 23.95], [1.11, 2.56, 24.66], [7.8, 0.62, 2.08], [5.57, 2.66, 2.85], [5.57, 0.05, 3.54], [7.8, 2.12, 4.33], [5.57, 4.24, 5.03], [5.57, 1.61, 5.8], [3.35, 3.72, 6.5], [7.8, 1.08, 7.3], [5.57, 3.19, 7.99], [5.58, 0.56, 8.77], [3.34, 2.65, 9.44], [7.79, 0.01, 10.25], [5.58, 2.14, 10.95], [3.32, 4.18, 11.56], [7.79, 1.6, 12.35], [5.5, 1.13, 13.73], [6.28, 3.74, 13.74], [7.78, 1.56, 15.13], [3.31, 4.14, 15.93], [5.56, 2.09, 16.53], [5.58, 4.68, 17.25], [3.33, 2.58, 18.05], [5.56, 0.48, 18.71], [5.56, 3.11, 19.49], [7.79, 1.0, 20.2], [3.34, 3.64, 21.0], [5.57, 1.52, 21.69], [5.57, 4.15, 22.45], [7.79, 2.02, 23.16], [3.34, 4.68, 23.95], [5.57, 2.56, 24.66], [5.57, 5.35, 2.08], [3.34, 7.38, 2.85], [3.34, 4.78, 3.54], [5.57, 6.85, 4.34], [3.35, 8.97, 5.03], [3.35, 6.34, 5.79], [1.12, 8.44, 6.5], [5.58, 5.8, 7.3], [3.35, 7.91, 8.0], [3.35, 5.29, 8.73], [1.12, 7.4, 9.47], [5.59, 4.75, 10.25], [3.37, 6.88, 10.97], [1.11, 8.88, 11.68], [5.6, 6.39, 12.37], [3.42, 5.68, 13.75], [3.33, 8.36, 13.88], [5.59, 6.32, 15.14], [1.1, 8.83, 15.78], [3.35, 6.81, 16.54], [3.33, 9.37, 17.26], [1.11, 7.33, 18.02], [3.34, 5.22, 18.77], [3.34, 7.83, 19.49], [5.57, 5.72, 20.2], [1.11, 8.36, 20.99], [3.34, 6.25, 21.71], [3.34, 8.87, 22.45], [5.57, 6.75, 23.16], [1.11, 9.41, 23.95], [3.34, 7.28, 24.66], [10.03, 5.35, 2.08], [7.8, 7.38, 2.85], [7.8, 4.78, 3.55], [10.03, 6.85, 4.33], [7.8, 8.97, 5.03], [7.8, 6.34, 5.79], [5.58, 8.45, 6.51], [10.03, 5.8, 7.29], [7.8, 7.92, 8.01], [7.8, 5.29, 8.74], [5.58, 7.4, 9.47], [10.04, 4.75, 10.24], [7.81, 6.88, 10.97], [5.57, 8.92, 11.76], [10.1, 6.36, 12.37], [7.88, 5.86, 13.74], [7.75, 8.45, 13.93], [10.08, 6.3, 15.12], [5.55, 8.86, 15.71], [7.8, 6.81, 16.53], [7.78, 9.4, 17.23], [5.56, 7.33, 18.02], [7.79, 5.22, 18.76], [7.79, 7.84, 19.48], [10.02, 5.72, 20.2], [5.57, 8.36, 20.99], [7.8, 6.25, 21.7], [7.8, 8.87, 22.44], [10.02, 6.75, 23.16], [5.57, 9.41, 23.95], [7.8, 7.29, 24.66], [3.93, 3.26, 13.74]], "top_of_the_easiest_route_A": [[1.11, 3.7, 0.08], [1.11, 1.07, 0.3], [-1.11, 3.19, 1.47], [3.34, 0.53, 25.36], [-1.11, 3.08, 26.03], [5.57, 3.7, 0.08], [5.57, 1.07, 0.3], [3.34, 3.19, 1.47], [7.8, 0.53, 25.36], [3.34, 3.08, 26.03], [3.34, 8.43, 0.08], [3.34, 5.8, 0.3], [1.11, 7.92, 1.47], [5.57, 5.26, 25.36], [1.11, 7.8, 26.03], [7.8, 8.43, 0.08], [7.8, 5.8, 0.3], [5.57, 7.92, 1.47], [10.03, 5.26, 25.36], [5.57, 7.8, 26.03], [3.36, 0.63, 2.08], [1.14, 2.66, 2.85], [1.14, 0.07, 3.54], [3.38, 2.13, 4.33], [1.16, 4.26, 5.02], [1.17, 1.63, 5.79], [-1.05, 3.75, 6.5], [3.41, 1.1, 7.29], [1.19, 3.22, 7.98], [1.19, 0.58, 8.75], [-1.02, 2.7, 9.45], [3.43, 0.04, 10.25], [1.23, 2.14, 10.89], [-1.02, 4.22, 11.6], [3.44, 1.62, 12.33], [1.11, 1.13, 13.75], [1.58, 3.83, 12.97], [3.32, 1.54, 15.12], [-1.38, 4.14, 16.0], [1.02, 2.01, 16.6], [1.04, 4.64, 17.28], [-1.22, 2.54, 18.1], [1.04, 0.43, 18.72], [1.05, 3.07, 19.51], [3.28, 0.96, 20.2], [-1.17, 3.62, 21.01], [1.07, 1.5, 21.7], [1.08, 4.13, 22.46], [3.31, 2.01, 23.16], [-1.13, 4.67, 23.95], [1.1, 2.55, 24.66], [7.82, 0.63, 2.08], [5.59, 2.66, 2.85], [5.6, 0.07, 3.54], [7.84, 2.13, 4.33], [5.62, 4.26, 5.03], [5.63, 1.63, 5.79], [3.41, 3.74, 6.5], [7.87, 1.1, 7.3], [5.65, 3.21, 7.98], [5.65, 0.58, 8.76], [3.44, 2.7, 9.44], [7.88, 0.05, 10.28], [5.68, 2.16, 10.96], [3.6, 4.25, 11.58], [7.86, 1.69, 12.37], [5.59, 1.02, 13.72], [5.45, 3.63, 13.99], [7.66, 1.41, 15.2], [3.26, 4.1, 15.78], [5.46, 2.03, 16.56], [5.41, 4.66, 17.28], [3.26, 2.56, 18.03], [5.49, 0.44, 18.73], [5.49, 3.07, 19.51], [7.74, 0.96, 20.21], [3.29, 3.62, 21.0], [5.52, 1.5, 21.7], [5.53, 4.13, 22.46], [7.77, 2.01, 23.17], [3.32, 4.68, 23.95], [5.56, 2.55, 24.66], [5.59, 5.36, 2.07], [3.36, 7.39, 2.85], [3.38, 4.79, 3.54], [5.61, 6.86, 4.33], [3.39, 8.99, 5.03], [3.4, 6.36, 5.79], [1.18, 8.47, 6.5], [5.64, 5.84, 7.28], [3.42, 7.94, 8.0], [3.43, 5.33, 8.73], [1.2, 7.44, 9.47], [5.68, 4.79, 10.21], [3.44, 6.93, 10.97], [1.19, 8.97, 11.75], [5.72, 6.36, 12.38], [3.42, 5.8, 13.72], [3.28, 8.43, 13.99], [5.55, 6.26, 15.11], [1.04, 8.78, 15.69], [3.26, 6.77, 16.51], [3.26, 9.36, 17.22], [1.04, 7.29, 18.02], [3.26, 5.18, 18.75], [3.27, 7.8, 19.48], [5.51, 5.7, 20.21], [1.06, 8.34, 20.99], [3.3, 6.23, 21.7], [3.31, 8.86, 22.45], [5.54, 6.74, 23.16], [1.1, 9.4, 23.95], [3.33, 7.28, 24.66], [10.04, 5.36, 2.07], [7.82, 7.39, 2.85], [7.83, 4.79, 3.54], [10.07, 6.86, 4.33], [7.84, 8.99, 5.03], [7.85, 6.36, 5.79], [5.63, 8.47, 6.51], [10.1, 5.84, 7.27], [7.87, 7.94, 8.01], [7.89, 5.32, 8.74], [5.66, 7.44, 9.48], [10.14, 4.81, 10.19], [7.91, 6.91, 10.98], [5.67, 8.92, 11.7], [10.12, 6.44, 12.36], [7.89, 5.6, 13.74], [7.82, 8.29, 13.86], [10.0, 6.18, 15.14], [5.49, 8.8, 15.76], [7.73, 6.77, 16.54], [7.72, 9.33, 17.25], [5.49, 7.3, 18.02], [7.72, 5.19, 18.79], [7.74, 7.8, 19.5], [9.97, 5.7, 20.21], [5.52, 8.34, 20.99], [7.75, 6.23, 21.71], [7.76, 8.85, 22.45], [10.0, 6.74, 23.16], [5.55, 9.4, 23.95], [7.79, 7.28, 24.66], [9.09, 3.29, 14.61]]}, "run_times": ["search for forms and paths on the learned potential PET-MAD, 23 runs (127 to 145 atoms): 2 to 1,252 s each on 8 vCPUs (AMD EPYC, Intel Xeon).", "search for forms and paths on the learned potential PET-MAD, 2 runs (143 to 145 atoms): 4,005 to 5,114 s each on 16 vCPUs (AMD EPYC).", "force constants on the learned potential PET-MAD, from which DFT's optimiser starts, 11 runs (144 to 145 atoms): 31 to 143 s each on 8 vCPUs (AMD EPYC, Intel Xeon).", "r²SCAN relaxations of forms, paths and saddles in the DFT code, 18 runs (144 to 145 atoms): 19 to 225 s each on one H100.", "r²SCAN single point, with a search for lower electronic states, in the DFT code, 15 runs (127 to 145 atoms): 32 to 60 s each on one H100.", "PBEsol stresses of the perfect crystal, for its lattice, in the DFT code (1 atoms): 5 s on 16 vCPUs (AMD EPYC).", "PBEsol single point, with a search for lower electronic states, in the DFT code, 10 runs (127 to 145 atoms): 22 to 29 s each on one H100.", "RPBE stresses of the perfect crystal, for its lattice, in the DFT code (1 atoms): 4 s on 16 vCPUs (AMD EPYC).", "RPBE single point, with a search for lower electronic states, in the DFT code, 10 runs (127 to 145 atoms): 16 to 31 s each on one H100.", "r²SCAN single point, with a search for lower electronic states, in the DFT code (144 atoms): 53 s on one H200.", "PBEsol single point, with a search for lower electronic states, in the DFT code (144 atoms): 33 s on one H200.", "RPBE single point, with a search for lower electronic states, in the DFT code (144 atoms): 27 s on one H200.", "r²SCAN relaxations of forms, paths and saddles in the DFT code, 7 runs (127 to 129 atoms): 489 to 1,175 s each on 8 vCPUs (AMD EPYC 9755).", "r²SCAN single point, with a search for lower electronic states, in the DFT code (128 atoms): 265 s on 16 vCPUs (AMD EPYC).", "PBEsol single point, with a search for lower electronic states, in the DFT code (128 atoms): 143 s on 16 vCPUs (AMD EPYC).", "RPBE single point, with a search for lower electronic states, in the DFT code (128 atoms): 108 s on 16 vCPUs (AMD EPYC)."]}